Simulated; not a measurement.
{"material": "Pmc2₁ InGaN₂(100) [wurtzite (11-20)] on Pnma CaSnO₃(010)", "family": "junctions of semiconductors and insulators", "design": {"substrate": "CaSnO3", "film": "InGaN2", "fit": 1}, "method": "One abrupt interface between two stoichiometric slabs in vacuum, at 0 K, with the film strained to the substrate. Indices are on the axes of each space group's standard setting. Each crystal was relaxed beforehand in r²SCAN+rVV10 in VASP. The learned potential PET-MAD ranked its faces and endings, and with D3 chose the arrangement, and but for magnetic metals and some other magnets set the film's thinning and inner displacements and each slab's far face, which DFT holds as they are. r²SCAN+rVV10 in our DFT code (PAW, 480 eV, dipole correction) relaxed up to 6 Å on each side of the interface, and the same atoms of each slab alone, for up to three pairs of endings. The values are those of the pair with the highest work of separation less the cost of its two cuts, which is the potential's less what the bare slabs gain in DFT. Band edges are those of the unstrained bulk crystals in HSE06, plus any spin–orbit shift from r²SCAN in VASP, lined up by the atoms' potentials in each slab's middle, and followed to the interface along any field there.", "check_against_measurements": {"summary": "The valence offsets were compared with published measurements on 103 pairs, whatever face was measured, and the conduction offsets on 40, many of them derived from measured gaps. They were 0.91 and 0.93 eV off (root mean square). Half of the valence offsets were within 0.38 eV, but 19 missed by over 1 eV, and the worst by 3.9 eV. Sorted afterwards, those with a face that is said to be made neutral by a partly filled plane, or with a warning of a field, did no better than predicting no change, and those with a gap of over 6 eV were about 1.2 eV off. The work and the dipole are unchecked. About a fifth of the library was added after this comparison: most of its magnets, ordered alloys and semimetals, every crystal of over 24 atoms, and those with Pr, Nd or a noble gas.", "properties": {"valence offset": {"bar": "missed, with a mean error in a change of 0.92 eV, against a bar of 0.35 and 1.76 for predicting no change", "least_change_taken_as_resolved": "0.95 eV"}, "conduction offset": {"bar": "missed, with a mean error in a change of 0.70 eV, against a bar of 0.35 and 1.42 for predicting no change", "least_change_taken_as_resolved": "0.95 eV"}}}, "warnings": ["Under this face, InGaN₂'s ordered cell has planes with unlike shares of In and Ga, where a random alloy's are alike. So its bare levels and the values belong to this ordering and ending, and needn't be the alloy's.", "InGaN₂ is a small ordered cell, which stands for a crystal whose mixed atoms are usually disordered. Its gap and band edges may differ from a random one's by a few tenths of an eV.", "Nothing tests how far the two crystals would react in time, or whether this interface could be grown. Other faces, endings or oxygen contents can give very different values."], "substrate": {"formula": "CaSnO3", "space_group": "Pnma", "lattice_lengths_A": [5.683, 7.885, 5.51], "face": "(010)", "cells_in_the_ending": 1, "outer_planes_before_relaxing": "O₂, Sn₂ at 0.4 Å, O₂ at 0.9 Å, Ca₂O₂ at 2.4 Å", "on_the_relaxed_bare_face": "each element's outermost atom lies at a depth of 0.0 Å for O, 0.4 Å for Sn and 2.3 Å for Ca", "hse06_gap_eV": 4.21, "r2scan_rvv10_gap_without_spin_orbit_coupling_eV": 3.25, "spin_orbit_coupling_included": true, "bare_ionisation_energy_eV": 7.58, "bare_electron_affinity_eV": 3.37}, "film": {"formula": "InGaN2", "space_group": "Pmc2_1", "lattice_lengths_A": [3.341, 5.848, 5.45], "face": "(100)", "cells_in_the_ending": 1, "outer_planes_before_relaxing": "In₂N₂, Ga₂N₂ at 1.7 Å", "on_the_relaxed_bare_face": "each element's outermost atom lies at a depth of 0.0 Å for N, 0.1 Å for In and 1.6 Å for Ga", "note": "The lattice lengths are the unstrained crystal's, and the bare levels the strained film's.", "hse06_gap_eV": 1.59, "r2scan_rvv10_gap_without_spin_orbit_coupling_eV": 0.82, "spin_orbit_coupling_included": true, "bare_ionisation_energy_eV": 5.5, "bare_electron_affinity_eV": 3.91}, "fit": "1 cell of InGaN₂(100) on 1 of CaSnO₃(010), with [001] along [001], in 31.3 Å² and 106 atoms; the film is strained by +1.1% and −2.8% in the plane and +1.0% along its normal", "values": {"valence_offset_eV": 1.75, "conduction_offset_eV": -0.87, "work_of_separation_J_per_m2": 3.1, "shortest_distance_across_A": 2.1, "interface_dipole_eV": -0.33, "alignment": "straddling (type I), with the lower conduction edge in InGaN₂ and the higher valence edge in InGaN₂"}, "standard_errors": {}, "definitions": {"valence_offset_eV": "The film's valence edge less the substrate's.", "conduction_offset_eV": "The film's conduction edge less the substrate's.", "work_of_separation_J_per_m2": "The energy to part the interface into two relaxed slabs, with the film still strained.", "shortest_distance_across_A": "The shortest distance between an atom of the substrate and one of the film.", "interface_dipole_eV": "How far joining raises the film's levels against the substrate's, from where a common vacuum level puts them."}, "search": ["the learned potential PET-MAD, with D3's dispersion, relaxed 32 placings of 4 pairs of endings, and has a work of separation of 3.04 J/m² for this one", "CaSnO₃ ends, before relaxing and in one cell of its face, in O₂, Sn₂ at 0.4 Å, O₂ at 0.9 Å, Ca₂O₂ at 2.4 Å", "InGaN₂ ends, before relaxing and in one cell of its face, in In₂N₂, Ga₂N₂ at 1.7 Å", "InGaN₂'s indices are on its ordered cell's axes, and its (100) is the (11-20) face of its parent wurtzite"], "other_endings": ["in the same DFT with InGaN₂ ending in Ga₂N₂, In₂N₂ at 1.7 Å, which ranks 0.41 J/m² behind: valence offset +1.34 eV, conduction offset −1.28 eV, dipole +0.47 eV and work of separation 2.69 J/m², with a bare ionisation energy of 6.71 eV for InGaN₂ and Ga–O nearest across (its joined cell's furthest atom, of O, moved 0.55 Å)", "in the same DFT with CaSnO₃ ending in Ca₂O₂, O₂ at 1.5 Å, Sn₂ at 2.0 Å, O₂ at 2.4 Å, which ranks 0.80 J/m² behind: valence offset +2.79 eV, conduction offset +0.17 eV, dipole +2.18 eV and work of separation 2.30 J/m², with a bare ionisation energy of 6.10 eV for CaSnO₃ and In–O nearest across (its joined cell's furthest atom, of Ca, moved 0.24 Å)"], "bonding": "shortest distance across 2.10 Å (In–O, the film's atom first); contacts within 1.17 times their covalent radii and 0.7 Å of both atoms' shortest: In–O 6.4 per nm² at 2.10–2.19 Å, N–Sn 6.4 per nm² at 2.12–2.14 Å", "structure": {"cell_A": [[5.51, 0.0, 0.0], [0.0, 5.683, 0.0], [0.0, 0.0, 56.0]], "symbols": "Ca Ca O O O O Sn Sn O O Ca Ca O O O O Sn Sn O O Ca Ca O O O O Sn Sn O O Ca Ca O O O O Sn Sn O O Ca Ca O O O O Sn Sn O O Ga Ga N N In In N N Ga Ga N N In In N N Ga Ga N N In In N N Ga Ga N N In In N N Ga Ga N N In In N N Ga Ga N N In In N N Ga Ga N N In In N N", "substrate_atoms": 50, "positions_from_the_learned_potential_A": [[2.88, 0.35, 7.37], [5.38, 3.2, 7.37], [3.23, 2.62, 7.18], [5.04, 5.46, 7.18], [1.04, 1.75, 8.75], [1.72, 4.59, 8.75], [0.02, 0.01, 9.14], [2.74, 2.85, 9.14], [4.46, 3.94, 9.56], [3.8, 1.1, 9.56], [2.83, 5.37, 11.13], [5.44, 2.53, 11.13], [2.18, 3.06, 11.11], [0.57, 0.22, 11.12], [3.84, 1.14, 12.66], [4.42, 3.98, 12.66], [2.76, 2.84, 13.08], [0.0, 0.0, 13.08], [1.67, 4.54, 13.51], [1.09, 1.7, 13.51], [2.68, 0.31, 15.05], [0.08, 3.15, 15.05], [3.32, 2.62, 15.05], [4.94, 5.47, 15.05], [1.09, 1.7, 16.6], [1.67, 4.54, 16.6], [0.0, 0.0, 17.03], [2.76, 2.84, 17.03], [4.42, 3.98, 17.45], [3.84, 1.14, 17.45], [2.83, 5.38, 19.0], [5.43, 2.54, 19.0], [2.19, 3.06, 19.0], [0.57, 0.22, 19.0], [3.84, 1.13, 20.58], [4.42, 3.98, 20.54], [2.75, 2.84, 20.96], [0.01, 5.67, 20.96], [1.66, 4.53, 21.38], [1.1, 1.68, 21.41], [2.7, 0.3, 22.91], [0.08, 3.13, 22.93], [3.29, 2.7, 22.93], [4.99, 5.43, 22.94], [1.01, 1.75, 24.57], [1.69, 4.57, 24.57], [5.49, 5.68, 24.93], [2.8, 2.9, 24.91], [4.62, 3.79, 25.29], [3.63, 0.96, 24.94], [3.19, 3.65, 48.49], [0.43, 5.05, 48.5], [4.99, 3.5, 48.82], [2.24, 5.21, 48.82], [0.32, 2.47, 47.15], [3.08, 0.55, 47.15], [2.49, 2.59, 47.05], [5.25, 0.44, 47.05], [3.1, 3.45, 45.36], [0.35, 5.26, 45.36], [5.05, 3.5, 45.41], [2.3, 5.21, 45.41], [0.35, 2.5, 43.71], [3.1, 0.52, 43.71], [2.52, 2.57, 43.71], [5.27, 0.45, 43.71], [3.1, 3.43, 42.02], [0.34, 5.28, 42.02], [5.05, 3.52, 42.02], [2.29, 5.18, 42.02], [0.35, 2.5, 40.34], [3.1, 0.52, 40.34], [2.52, 2.57, 40.34], [5.27, 0.45, 40.34], [3.1, 3.43, 38.65], [0.34, 5.28, 38.65], [5.05, 3.52, 38.65], [2.29, 5.18, 38.65], [0.35, 2.5, 36.96], [3.1, 0.52, 36.96], [2.52, 2.57, 36.97], [5.27, 0.45, 36.96], [3.1, 3.43, 35.28], [0.34, 5.28, 35.28], [5.05, 3.52, 35.28], [2.29, 5.18, 35.28], [0.35, 2.5, 33.59], [3.1, 0.52, 33.59], [2.52, 2.57, 33.59], [5.27, 0.45, 33.59], [3.1, 3.43, 31.9], [0.34, 5.28, 31.9], [5.05, 3.52, 31.9], [2.29, 5.18, 31.91], [0.34, 2.52, 30.19], [3.11, 0.53, 30.24], [2.51, 2.58, 30.23], [5.27, 0.46, 30.25], [3.08, 3.44, 28.56], [0.34, 5.29, 28.58], [5.02, 3.54, 28.52], [2.28, 5.19, 28.55], [0.25, 2.61, 26.74], [3.1, 0.54, 26.93], [2.4, 2.59, 26.97], [5.29, 0.52, 27.0]], "relaxed_positions_A": [[2.88, 0.35, 7.37], [5.38, 3.2, 7.37], [3.23, 2.62, 7.18], [5.04, 5.46, 7.18], [1.04, 1.75, 8.75], [1.72, 4.59, 8.75], [0.02, 0.01, 9.14], [2.74, 2.85, 9.14], [4.46, 3.94, 9.56], [3.8, 1.1, 9.56], [2.83, 5.37, 11.13], [5.44, 2.53, 11.13], [2.18, 3.06, 11.11], [0.57, 0.22, 11.12], [3.84, 1.14, 12.66], [4.42, 3.98, 12.66], [2.76, 2.84, 13.08], [0.0, 0.0, 13.08], [1.67, 4.54, 13.51], [1.09, 1.7, 13.51], [2.68, 0.31, 15.05], [0.08, 3.15, 15.05], [3.32, 2.62, 15.05], [4.94, 5.47, 15.05], [1.09, 1.7, 16.6], [1.67, 4.54, 16.6], [0.0, 0.0, 17.03], [2.76, 2.84, 17.03], [4.42, 3.98, 17.45], [3.84, 1.14, 17.45], [2.83, 5.38, 19.0], [5.43, 2.54, 19.0], [2.19, 3.06, 19.0], [0.57, 0.22, 19.0], [3.84, 1.14, 20.56], [4.42, 3.98, 20.52], [2.75, 2.85, 20.96], [0.0, 5.67, 20.97], [1.67, 4.53, 21.38], [1.1, 1.69, 21.4], [2.68, 0.31, 22.91], [0.08, 3.13, 22.93], [3.3, 2.7, 22.93], [4.99, 5.42, 22.94], [1.03, 1.74, 24.55], [1.69, 4.56, 24.57], [5.49, 5.67, 24.93], [2.8, 2.89, 24.91], [4.63, 3.78, 25.28], [3.63, 0.94, 24.93], [3.19, 3.65, 48.5], [0.44, 5.05, 48.5], [5.0, 3.49, 48.82], [2.24, 5.2, 48.83], [0.33, 2.47, 47.16], [3.09, 0.55, 47.16], [2.5, 2.58, 47.05], [5.26, 0.43, 47.05], [3.11, 3.45, 45.37], [0.35, 5.26, 45.37], [5.06, 3.5, 45.42], [2.3, 5.2, 45.42], [0.35, 2.5, 43.72], [3.11, 0.51, 43.72], [2.52, 2.57, 43.72], [5.28, 0.44, 43.72], [3.11, 3.43, 42.03], [0.35, 5.27, 42.03], [5.05, 3.52, 42.03], [2.3, 5.18, 42.03], [0.35, 2.5, 40.34], [3.11, 0.51, 40.35], [2.52, 2.57, 40.35], [5.28, 0.44, 40.34], [3.11, 3.43, 38.66], [0.35, 5.27, 38.66], [5.05, 3.52, 38.66], [2.3, 5.18, 38.66], [0.35, 2.5, 36.97], [3.11, 0.51, 36.97], [2.52, 2.57, 36.97], [5.28, 0.44, 36.97], [3.11, 3.43, 35.29], [0.35, 5.27, 35.29], [5.05, 3.52, 35.29], [2.3, 5.18, 35.29], [0.35, 2.5, 33.6], [3.11, 0.51, 33.6], [2.52, 2.57, 33.6], [5.28, 0.44, 33.6], [3.11, 3.43, 31.91], [0.35, 5.27, 31.91], [5.05, 3.52, 31.91], [2.3, 5.18, 31.91], [0.35, 2.52, 30.2], [3.12, 0.52, 30.24], [2.52, 2.58, 30.24], [5.28, 0.46, 30.26], [3.09, 3.43, 28.56], [0.34, 5.29, 28.58], [5.03, 3.54, 28.52], [2.29, 5.18, 28.55], [0.25, 2.61, 26.74], [3.1, 0.52, 26.93], [2.4, 2.58, 26.97], [5.29, 0.52, 27.0]], "largest_force_eV_per_A": 0.016}, "run_times": ["structure search with the learned potential PET-MAD and D3 (106 atoms): 194 s on 16 vCPUs (AMD EPYC).", "r²SCAN+rVV10 potentials and edges of a bulk crystal in our DFT code, 2 runs (8 to 20 atoms): 4 to 6 s each on 16 vCPUs (AMD EPYC).", "HSE06 band edges of a bulk crystal in our DFT code (20 atoms): 8 s on 60 vCPUs (AMD EPYC).", "HSE06 band edges of a bulk crystal in our DFT code (8 atoms): 22 s on 16 vCPUs (AMD EPYC).", "r²SCAN+rVV10 relaxation of a slab in our DFT code, 7 runs (50 to 106 atoms): 31 to 559 s each on 16 vCPUs (AMD EPYC, Intel Xeon).", "r²SCAN+rVV10 single point of a slab in our DFT code, 7 runs (50 to 106 atoms): 13 to 144 s each on 16 vCPUs (AMD EPYC, Intel Xeon)."]}